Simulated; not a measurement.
{"property": "cleavage with guests", "host": "Cu", "host_structure": "fcc", "plane": "(1 1 1)", "guest": "W on Cu sites", "coverage": "4.52 per nm², which is 1 in 4 of the plane's own cells", "series": ["The cleavage of fcc Cu on (1 1 1), with guests on Cu sites, 1 in 4 cells", "The cleavage of fcc Cu on (1 1 1), with W on Cu sites"], "definition": "The guests lie in an ordered sheet at the cut. The work of separation is the energy to part the crystal at a cut, per unit area, and so is the sum of the two new faces' energies. The rigid one moves the two sides apart with no atom relaxed, and the traction is its slope with the opening. The relaxed work's change for each guest is the guest's energy on the new face less that in the crystal, which is the segregation energy in Rice and Wang's theory of embrittlement. A negative one weakens the crystal. The number of guests is fixed, as in a fast fracture, and every cell is neutral. The relaxed work takes them from their lowest form in the crystal to their lowest on a face, and the rigid one parts the crystal as it has relaxed around them. The rigid values are those of one cut. The cut one layer further along, or one that leaves the guests on the other half, can be weaker. Other defects of the same atoms in the crystal, such as an interstitial guest beside a vacancy, weren't searched, and may be lower. The z axis is the plane's normal, so a slab's upper face is (1 1 1).", "method": "r²SCAN in VASP 6.6.1 (a patched build), on 28 sites that are 14.4 Å thick, in a cell of 5.05 × 5.05 Å at 60°, with about 12.5 Å of vacuum once they're apart. The learned potential PET-MAD ranked the plane's cuts, of which r²SCAN's lowest was taken, and searched the clean faces for a reconstruction in this cell. It then relaxed the guest from the faces' outermost Cu sites, and from each sort of Cu site in the crystal, in 22 relaxations. r²SCAN relaxed the lowest forms, and every value and structure here is DFT's. In the crystal the plane's lattice and the cell's lean were held, and its height relaxed on the coarser mesh, so the traction at no opening isn't quite zero. Moments were tried with the guest in the crystal and on a face. Proposed forms in which a layer peels off, or a whole dense plane of a clean face slides onto other sites, were left out, since in a metastable crystal they begin another phase. The slab's middle, with 4 of its atoms, was held as in the crystal. The rest was relaxed on 36 k-points, and the energy is on 108 k-points, with Methfessel–Paxton smearing of 0.3 eV and, where its faces differ, a dipole correction. A relaxation had that only if the slab has a gap and its two vacuum levels differ by over 1 eV. The closed cell has the same points in the plane, and its cut was opened by lengthening its third vector, with fewer points along that as it opens, which can move the curve's tail by up to 3% of the work. All values are from plane waves to 600 eV and the PAW datasets Cu_GW and W_sv_GW. Stresses were corrected for the basis's Pulay stress. The clean cells were run without spin. PBEsol, RPBE and r²SCAN+rVV10 repeated the key energies, and the traction at r²SCAN's peak, as single points on its structures, strained to their own lattices, but for r²SCAN+rVV10, which is on r²SCAN's. The other functionals had the starting moments of r²SCAN's magnetic states, and tried no others. Bader's charges are from critic2. Neighbours are listed out to 3.08 Å, or to 1.22 times the nearest one's distance if that is more, and gaps are those on the k-mesh. There is no spin–orbit coupling, zero-point motion or temperature.", "known_errors": "On the cases calculated so far, the main method missed its check against published measurements, most of them taken from abstracts or at second hand: against solutes' measured enthalpies of segregation to elements' surfaces, the sign was right in 63 of 69. The size was off by 85% (0.33 eV) at the median of 30, and typically 1.7 times the measured one, and the order was right in 87% of the pairs whose measurements differ by over 30%. In a few tests, a finer k-mesh, a thicker slab or single points in a second code, our DFT code, moved a guest's change in the relaxed work by about 0.01 eV, or under 1% of its cell's work. A harder search of 9 random cases moved none by over 0.01 eV. Those forms are included, but a face, or a guest on a site, may have a lower one too. The changes in the rigid work and the traction depend far more on the guest's form, and on how it lies to the cut: with N in AlN, two equally low forms give the first as 0.0 and −1.0 eV. ", "doubts": ["Some of these results are doubtful; see the notes after them."], "change_in_the_relaxed_work_eV_per_guest": {"r2SCAN": 0.34, "PBEsol": 0.42, "RPBE": 0.53, "r2SCAN+rVV10": 0.36}, "agreement_on_that_change": "The methods agree on the sign. They span 0.19 eV, or 46% of their mean size.", "change_in_the_relaxed_work_percent": {"r2SCAN": 7.7, "PBEsol": 9.2, "RPBE": 16.2, "r2SCAN+rVV10": 7.0}, "change_in_the_rigid_work_eV_per_guest": {"r2SCAN": 0.35, "PBEsol": 0.42, "RPBE": 0.53, "r2SCAN+rVV10": 0.38}, "change_in_the_peak_traction_percent": {"r2SCAN": 10.3, "PBEsol": 10.4, "RPBE": 17.1, "r2SCAN+rVV10": 9.7}, "agreement_on_the_traction's_change": "The methods agree on the sign. They span 7.4 percentage points, or 62% of their mean size.", "relaxed_work_of_separation_J_per_m2": {"with_guests": {"r2SCAN": 3.39, "PBEsol": 3.59, "RPBE": 2.58, "r2SCAN+rVV10": 3.99}, "clean": {"r2SCAN": 3.14, "PBEsol": 3.29, "RPBE": 2.22, "r2SCAN+rVV10": 3.72}}, "peak_traction_GPa": {"with_guests": {"r2SCAN": 24.5, "PBEsol": 26.2, "RPBE": 20.3, "r2SCAN+rVV10": 26.4}, "clean": {"r2SCAN": 22.2, "PBEsol": 23.7, "RPBE": 17.3, "r2SCAN+rVV10": 24.0}}, "cut": {"bonds_broken_in_the_cell": "12 Cu–Cu of 2.53 Å", "outermost_atoms": "4 Cu on both faces", "gap_between_its_atomic_planes_ang": 2.06}, "perfect_crystal_r2SCAN": {"space_group": "Fm-3m (225)", "conventional_cell_to_which_the_indices_refer": {"a_ang": 3.573}, "atoms": [{"element": "Cu", "neighbours_ang": "12 Cu at 2.527", "bader_charge_e": 0.0}]}, "guest_in_the_crystal_r2SCAN": {"distance_from_the_cut's_middle_ang": 1.07, "neighbours_ang": "6 Cu at 2.527, 6 Cu at 2.596", "bader_charge_e": 0.52, "moment_muB": 0.78, "expansion_along_the_normal_ang": 0.16, "starts_on_the_coarser_mesh": [{"start": "one of the search's", "energy_eV": 0.03, "distance_from_the_cut's_middle_ang": 1.07, "neighbours_ang": "6 Cu at 2.527, 6 Cu at 2.595"}, {"start": "a trial of moments", "ended": "as the one given"}], "structure": {"cell_ang": [[5.053, 0.0, 0.0], [2.527, 4.376, 0.0], [-2.527, -1.459, 14.598]], "atoms_ang": ["Cu 1.263 0.729 1.050", "Cu 2.522 1.456 3.153", "Cu 3.790 2.188 5.216", "Cu 5.051 2.916 7.287", "Cu 6.317 3.647 9.334", "Cu 7.571 4.371 11.416", "Cu 2.518 2.923 1.097", "Cu 3.790 3.653 3.153", "Cu 5.051 4.378 5.226", "Cu 6.317 5.109 7.287", "Cu 7.575 5.838 9.360", "Cu 8.844 6.575 11.416", "Cu 10.107 7.294 13.556", "Cu 3.790 0.719 1.097", "Cu 5.058 1.456 3.153", "Cu 6.317 2.185 5.226", "Cu 7.583 2.916 7.287", "Cu 8.844 3.641 9.360", "Cu 10.116 4.371 11.416", "Cu 11.370 5.106 13.556", "Cu 5.062 2.923 1.097", "Cu 6.317 3.647 3.179", "Cu 7.583 4.378 5.226", "Cu 8.844 5.106 7.297", "Cu 10.112 5.838 9.360", "Cu 11.370 6.565 11.462", "Cu 12.634 7.294 13.556", "W 8.844 5.106 13.556"]}}, "guest_on_a_face_r2SCAN": {"face": "upper", "height_over_the_host's_outermost_atom_ang": 0.07, "neighbours_ang": "6 Cu at 2.528, 3 Cu at 2.604", "bader_charge_e": 0.42, "moment_muB": 1.35, "work_function_eV": 4.86, "moment_muB_per_cell": 1.95, "starts_on_the_coarser_mesh": [{"start": "one of the search's", "energy_eV": 0.09, "face": "upper", "height_over_the_host's_outermost_atom_ang": 0.01, "neighbours_ang": "6 Cu at 2.527, 3 Cu at 2.571"}, {"start": "a trial of moments", "ended": "as the one given"}], "structure": {"cell_ang": [[5.053, 0.0, 0.0], [2.527, 4.376, 0.0], [0.0, 0.0, 24.9]], "atoms_ang": ["Cu 1.263 0.728 6.293", "Cu 2.526 1.457 8.336", "Cu 3.790 2.187 10.382", "Cu 5.053 2.916 12.439", "Cu 6.317 3.645 14.503", "Cu 7.584 4.377 16.565", "Cu 2.527 2.916 6.293", "Cu 3.790 3.646 8.336", "Cu 5.055 4.374 10.384", "Cu 6.317 5.104 12.439", "Cu 7.577 5.836 14.501", "Cu 8.843 6.559 16.565", "Cu 10.098 7.297 18.658", "Cu 3.790 0.728 6.293", "Cu 5.053 1.457 8.336", "Cu 6.317 2.188 10.384", "Cu 7.580 2.916 12.439", "Cu 8.843 3.642 14.501", "Cu 10.103 4.377 16.565", "Cu 11.370 5.094 18.658", "Cu 5.053 2.916 6.293", "Cu 6.317 3.645 8.333", "Cu 7.578 4.374 10.384", "Cu 8.843 5.104 12.439", "Cu 10.110 5.836 14.501", "Cu 11.370 6.563 16.575", "Cu 12.642 7.297 18.658", "W 8.843 5.104 18.725"]}}, "clean_slab_r2SCAN": {"work_function_eV": 4.85, "largest_move_from_the_crystal's_sites_ang": 0.03}, "rigid_opening_with_guests_r2SCAN": {"columns": ["opening_ang", "energy_J_per_m2", "traction_GPa", "largest_moment_muB"], "rows": ["0 | 0.0 | 0.29 | 0.78", "0.25 | 0.304 | 20.4 | 0.9", "0.45 | 0.765 | 24.5 | 0.98", "0.49 | 0.862 | 24.5 | 0.99", "0.65 | 1.249 | 23.6 | 1.03", "0.9 | 1.791 | 19.7 | 1.09", "1.4 | 2.559 | 11.5 | 1.22", "2.2 | 3.134 | 3.98 | 1.3", "apart | 3.405 | – | 1.32"]}, "rigid_opening_clean_r2SCAN": {"columns": ["opening_ang", "energy_J_per_m2", "traction_GPa"], "rows": ["0 | 0.0 | -0.19", "0.25 | 0.274 | 18.7", "0.45 | 0.694 | 22.2", "0.65 | 1.133 | 21.2", "0.9 | 1.622 | 17.8", "1.4 | 2.318 | 10.5", "2.2 | 2.866 | 4.09", "apart | 3.148 | –"]}, "notes_on_the_results": {"doubts": ["From either of two starts, a single point for PBEsol's value kept under half the moments of the state that it repeats, so it may be another magnetic state's."]}, "run_times": ["r²SCAN relaxation of the crystal, in VASP (1 atoms): 227 s on 16 vCPUs (AMD EPYC).", "a search of cuts and their faces on the learned potential PET-MAD (7 atoms): 66 s on 16 vCPUs (Intel Xeon).", "r²SCAN relaxation of a slab, in VASP (7 atoms): 104 s on 16 vCPUs (AMD EPYC).", "r²SCAN relaxation of a slab, from a shake, in VASP (7 atoms): 236 s on 16 vCPUs (AMD EPYC).", "a search of faces in a wider cell on the learned potential PET-MAD (28 atoms): 185 s on 16 vCPUs (AMD EPYC).", "r²SCAN relaxation of a slab, in VASP, 3 runs (28 atoms): 208 to 1,346 s each on 32 vCPUs (AMD EPYC, Intel Xeon).", "r²SCAN relaxation of a slab, from a shake, in VASP (28 atoms): 1,334 s on 32 vCPUs (AMD EPYC).", "a search of a guest's sites on the learned potential PET-MAD (28 atoms): 109 s on 16 vCPUs (AMD EPYC).", "r²SCAN single point of the closed cell, in VASP, 3 runs (28 atoms): 262 to 2,924 s each on 32 vCPUs (AMD EPYC, Intel Xeon).", "r²SCAN single point of a slab, in VASP, 4 runs (28 atoms): 342 to 1,482 s each on 32 vCPUs (AMD EPYC).", "r²SCAN single point of a partly opened cut, in VASP, 13 runs (28 atoms): 322 to 1,136 s each on 32 vCPUs (AMD EPYC, Intel Xeon).", "PBEsol relaxation of the crystal, in VASP (1 atoms): 38 s on 16 vCPUs (AMD EPYC).", "PBEsol single point of the closed cell, in VASP, 3 runs (28 atoms): 480 to 2,302 s each on 32 vCPUs (AMD EPYC).", "PBEsol single point of a slab, in VASP, 6 runs (28 atoms): 281 to 1,635 s each on 32 vCPUs (AMD EPYC, Intel Xeon).", "PBEsol single point of a partly opened cut, in VASP, 3 runs (28 atoms): 206 to 1,329 s each on 32 vCPUs (AMD EPYC, Intel Xeon).", "RPBE relaxation of the crystal, in VASP (1 atoms): 43 s on 16 vCPUs (AMD EPYC).", "RPBE single point of the closed cell, in VASP, 3 runs (28 atoms): 441 to 2,751 s each on 32 vCPUs (AMD EPYC).", "RPBE single point of a slab, in VASP, 4 runs (28 atoms): 289 to 839 s each on 32 vCPUs (AMD EPYC, Intel Xeon).", "RPBE single point of a partly opened cut, in VASP, 2 runs (28 atoms): 268 to 443 s each on 32 vCPUs (Intel Xeon).", "r²SCAN+rVV10 single point of the closed cell, in VASP, 2 runs (28 atoms): 982 to 2,139 s each on 32 vCPUs (AMD EPYC).", "r²SCAN+rVV10 single point of a slab, in VASP, 4 runs (28 atoms): 476 to 1,645 s each on 32 vCPUs (AMD EPYC, Intel Xeon).", "r²SCAN+rVV10 single point of a partly opened cut, in VASP, 2 runs (28 atoms): 475 to 1,260 s each on 32 vCPUs (AMD EPYC).", "r²SCAN relaxation of the crystal with its guest, in VASP, 2 runs (28 atoms): 520 to 785 s each on 32 vCPUs (AMD EPYC, Intel Xeon)."]}